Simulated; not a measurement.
{"formula": "MgRu5Al6", "space_group": "Immm", "property": "Bader charges", "method": {"name": "r²SCAN, with Bader's analysis of the density", "program": "our DFT code", "known_error": "In our tests on over 100 crystals, our DFT code's and VASP's mean charges of an element differed by 0.01 e in the median, and by about 0.3 e at most, in perchlorates, where our DFT code's match a calculation with all the electrons."}, "notes": ["Sites are numbered by element in the order of the structure's list, and are given only where an element's atoms differ by 0.05 e or more.", "A Bader charge is not an oxidation state: in a salt it's usually smaller, and in an alloy it also counts how the atoms share the space.", "Our own script averages the atoms' charges, and gives any maximum of the density on a bond between two like atoms of a non-metal or metalloid to those atoms.", "Electrons between the atoms, as in an electride, count as an atom's unless the density has a maximum there."], "structure": {"cell": {"a": 4.25, "b": 6.166, "c": 12.561}, "sites": [["Mg", "2a", 0, 0, 0], ["Ru", "2d", 0.5, 0, 0.5], ["Ru", "4i", 0, 0, 0.3296], ["Ru", "4j", 0.5, 0, 0.1496], ["Al", "4h", 0, 0.2162, 0.5], ["Al", "8l", 0, 0.2685, 0.1763]], "relaxed_in": "r²SCAN", "starting_structure": "a guess, made by putting other elements into another crystal's structure, and relaxing or resizing it with learned potentials"}, "values": {"mean_charges_e": {"Mg": 1.57, "Ru": -2.53, "Al": 1.84}, "charges_of_unlike_sites_e": {"Ru1": -2.67, "Ru2": -2.52, "Ru3": -2.47}, "mean_basin_volumes_Å3": {"Mg": 5.2, "Ru": 24.4, "Al": 6.2}}, "ground_state": {"method": "r²SCAN", "program": "our DFT code", "energy_above_hull_meV_per_atom": 0, "magnetic_order": "none"}, "run_times": {"this_property": ["Our DFT code, r²SCAN single point with Bader charges (12 atoms, 540 k-points): 36 s on 4 vCPUs (AMD EPYC)."]}}